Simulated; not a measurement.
{"formula": "K4PtP2S8", "space_group": "P-1", "property": "effective masses", "method": {"name": "r²SCAN+rVV10 without spin–orbit coupling or phonons, as the bare bands' conductivity masses, averaged over each edge's carriers at 300 K", "program": "The DFT code and BoltzTraP2 26.3.1", "known_error": "We have no test on bands as narrow as its holes', whose masses depend strongly on the functional, and whose real carriers often hop as small polarons, while in our tests the electrons' masses of 12 semiconductors were 8% off HSE06's."}, "notes": ["A carrier's mass is the harmonic mean over directions.", "The distance to the next band is the least at one k-point, among the states within 0.1 eV of the edge.", "Spin–orbit coupling on its heavy atoms can change the masses markedly.", "Coordinates of k are in the reciprocal axes of the conventional cell.", "The remaining notes are on the crystal's structure and ground state.", "The gap in r²SCAN+rVV10 is typically 20 to 30% too narrow, by our tests."], "structure": {"cell": {"a": 6.313, "b": 6.849, "c": 8.941, "alpha": 88.36, "beta": 82.43, "gamma": 84.55}, "sites": [["K", "2i", 0.2486, 0.7849, 0.5294], ["K", "2i", 0.2877, 0.3324, 0.1406], ["Pt", "1a", 0, 0, 0], ["P", "2i", 0.1762, 0.2707, 0.7352], ["S", "2i", 0.1355, 0.8064, 0.1915], ["S", "2i", 0.2446, 0.2618, 0.5084], ["S", "2i", 0.2263, 0.5285, 0.8192], ["S", "2i", 0.3268, 0.0357, 0.8488]], "relaxed_in": "r²SCAN+rVV10", "starting_structure": "a guess, made by putting other elements into another crystal's structure, and relaxing or resizing it with learned potentials"}, "values": {"electron_mass_mₑ": 1.8, "electron_masses_by_direction_mₑ": {"at 16° from the normal to the bc plane": 0.87, "at 20° from c": 3.0, "at 13° from the normal to the ac plane": 6.8}, "electron_density_of_states_mass_mₑ": 2.4, "effective_density_of_conduction_states_at_300_K_per_cm3": 9.4e+19, "conduction_bottom_at": "zone-boundary point k = (0.5, 0, 0)", "distance_to_the_next_conduction_band_eV": 0.51, "hole_mass_mₑ": 4.5, "hole_masses_by_direction_mₑ": {"at 6° from b": 2.6, "at 8° from c": 4.9, "at 7° from the normal to the bc plane": 13}, "hole_density_of_states_mass_mₑ": 6.7, "effective_density_of_valence_states_at_300_K_per_cm3": 4.3e+20, "valence_top_at": "zone-boundary point k = (0.5, 0, 0)", "distance_to_the_next_valence_band_eV": 0.01}, "ground_state": {"method": "r²SCAN+rVV10", "program": "dft", "energy_above_hull_meV_per_atom": 0, "magnetic_order": "none"}, "run_times": {"this_property": ["r²SCAN+rVV10 single point with band energies, 5 runs (15 atoms, 24 k-points): from 8 s (bands at 320 k-points) to 26 s (bands at 302 k-points) on 16 vCPUs, summing to 85 s.", "r²SCAN+rVV10 single point with band energies (15 atoms, 24 k-points, bands at 1 k-point): 15 s on 4 vCPUs (Intel Xeon).", "BoltzTraP2, band interpolation and Boltzmann transport (15 atoms, 3 bands, 605 irreducible k-points): 6 s on 4 vCPUs (Intel Xeon).", "Together these used 24 vCPU-minutes."]}}